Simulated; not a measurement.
{"series": "Local modes of C_N–C_N in wurtzite AlN, by charge", "what_changes": "the charge", "about": "These values are gathered from the members' own records, and the series may have further members that aren't given here. A pair of members is compared in the methods that have both. The methods disagree on it if two put it in opposite orders, each by more than any stated margin, and it's otherwise too close to tell if one is within that margin. Signs are counted likewise. A percentage is null where the mean size is within the margin. Agreement between methods doesn't show that they're right.", "quantities": [{"quantity": "the harmonic wavenumber of the highest local vibrational mode of the defect's light atoms and their neighbours, in cm⁻¹", "methods_and_checks": ["Plane-wave PAW DFT in VASP, by finite displacements, in cells of 64 to 224 sites. Each method relaxes the defect itself, on one fixed lattice. A mode counts as local only outside the host's phonon bands, so a defect with none may still vibrate faster than one whose mode lies in a gap between them. Another method's value is for the mode that is highest in r²SCAN, though it may not be that method's own highest. It's r²SCAN's value times their ratio, which may be from a smaller cell or fewer k-points. A small v is a vacancy. For modes of heavier atoms, r²SCAN passed a check against 45 measured lines in semiconductors, with none in an oxide. It found no mode for one. Its harmonic values of the rest were 2.0% off on average and 9% at worst, and its changes between defects in one host were 8% off, with the right sign in 269 of the 270 that were over 3%. HSE06 was about 2% off, and PBEsol and RPBE 3 to 4% too low."], "members": [{"member": "+3", "note": "In r²SCAN it lies 59% above the host's phonon bands. The light atom with the largest share is C (50%), which is nearest to C at 1.35 Å and Al at 2.05 Å.", "r²SCAN": 1425.0, "HSE06": 1501.0, "PBEsol": 1404.0, "RPBE": 1388.0}, {"member": "+4", "note": "In r²SCAN it lies 104% above the host's phonon bands. The light atom with the largest share is C (51%), which is nearest to C at 1.26 Å and Al at 2.10 Å.", "r²SCAN": 1831.0, "HSE06": 1906.0, "PBEsol": 1743.0, "RPBE": 1727.0}], "agreement": {"margin": 10.0, "all methods": {"on_each_member's_sign": {"agree": 2, "disagree": 0}, "on_each_pair's_order": {"agree": 1, "disagree": 0}}, "HSE06 against r²SCAN": {"on_each_member's_sign": {"agree": 2, "disagree": 0}, "on_each_pair's_order": {"agree": 1, "disagree": 0}, "mean_difference": 75.5, "mean_absolute_difference_as_percent_of_the_mean_size": 4.6, "mean_absolute_difference_in_changes_between_members_as_percent_of_their_mean_size": 0.2}, "PBEsol against r²SCAN": {"on_each_member's_sign": {"agree": 2, "disagree": 0}, "on_each_pair's_order": {"agree": 1, "disagree": 0}, "mean_difference": -54.5, "mean_absolute_difference_as_percent_of_the_mean_size": 3.3, "mean_absolute_difference_in_changes_between_members_as_percent_of_their_mean_size": 16.5}, "RPBE against r²SCAN": {"on_each_member's_sign": {"agree": 2, "disagree": 0}, "on_each_pair's_order": {"agree": 1, "disagree": 0}, "mean_difference": -70.5, "mean_absolute_difference_as_percent_of_the_mean_size": 4.3, "mean_absolute_difference_in_changes_between_members_as_percent_of_their_mean_size": 16.5}}}]}